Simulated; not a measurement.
{"formula": "EuSi6ON8", "space_group": "Imm2", "property": "effective masses", "method": {"name": "r²SCAN without spin–orbit coupling or phonons, as the bare bands' conductivity masses, averaged over each edge's carriers at 300 K", "program": "The DFT code and BoltzTraP2 26.3.1", "known_error": "We have no test on magnets or on bands as narrow as its holes', whose masses depend strongly on the functional, and whose real carriers often hop as small polarons."}, "notes": ["A carrier's mass is the harmonic mean over directions.", "The distance to the next band is the least at one k-point, among the states within 0.1 eV of the edge.", "A density-of-states mass is that of one band with both spins which would hold as many carriers.", "Spin–orbit coupling on its heavy atoms can change the masses markedly.", "The moments are held in their order, which a real crystal may have lost at 300 K. Another order, even of nearly the same energy, can halve or double a heavy mass.", "Values are capped at 50 mₑ. A heavier mass is only rough, and the interpolation's noise can make it far too light.", "r²SCAN puts europium's filled 4f states too high, so the holes here may be theirs where a real crystal's aren't.", "Coordinates of k are in the reciprocal axes of the conventional cell.", "The remaining notes are on the crystal's structure and ground state.", "r²SCAN can make the volume of a compound of divalent Eu 5% too small.", "r²SCAN puts europium's filled 4f states too high, so the real gap may be much wider than r²SCAN's.", "r²SCAN can choose the wrong magnetic order, or give one to a crystal that really has none."], "caution": "Some of these results are doubtful; see the notes after them.", "values": {"electron_mass_mₑ": 0.47, "electron_masses_by_direction_mₑ": {"along b": 0.43, "along a": 0.44, "along c": 0.54}, "electron_density_of_states_mass_mₑ": 0.29, "effective_density_of_conduction_states_at_300_K_per_cm3": 3.9e+18, "conduction_bottom_at": "Γ", "distance_to_the_next_conduction_band_of_its_spin_eV": 0.75, "distance_to_the_conduction_bottom_of_the_other_spin_eV": 0.3, "hole_mass_mₑ": "over 50", "hole_masses_by_direction_mₑ": {"along c": "over 50", "along b": "over 50", "along a": "over 50"}, "hole_density_of_states_mass_mₑ": 35, "effective_density_of_valence_states_at_300_K_per_cm3": 5.1e+21, "valence_top_at": "near k = (0.59, 0, 0)", "distance_to_the_next_valence_band_of_its_spin_eV": 0.0, "distance_to_the_valence_top_of_the_other_spin_eV": 2.77}, "structure": {"cell": {"a": 8.16, "b": 9.64, "c": 4.838}, "sites": [["Eu", "2a", 0, 0, 0], ["Si", "4d", 0, 0.3377, 0.3807], ["Si", "8e", 0.1945, 0.3392, 0.8841], ["O", "2b", 0, 0.5, 0.2975], ["N", "4c", 0.2302, 0, 0.3493], ["N", "4d", 0, 0.31, 0.7302], ["N", "8e", 0.1724, 0.275, 0.2205]], "relaxed_in": "r²SCAN", "starting_structure": "a guess, made by putting other elements into another crystal's structure, and relaxing or resizing it with learned potentials"}, "ground_state": {"method": "r²SCAN", "program": "dft", "energy_above_hull_meV_per_atom": 29, "magnetic_order": "ferromagnetic", "kind_of_order_is_decided_in_this_method": false}, "notes_on_the_results": {"notes": ["The valence band comes within 0.02 eV of its top at Γ too.", "Holes, whose edge lies at a point near k = (0.59, 0, 0): 76 mₑ along c, 520 along b and 560 along a, with a harmonic mean of 180. Their band comes within 0.02 eV of that edge at Γ, where the gap counts as direct. Their density-of-states mass, that of one band with both spins which would hold as many carriers as all their valleys do, is 34.8 mₑ. At the edge's own wavevector, the next band of its spin lies 0.01 eV lower. Among the states within 0.1 eV of the edge, that vertical distance falls to zero. The other spin's edge lies about 2.77 eV lower.", "The gap of these bands, 1.57 eV, is well under HSE06's, 3.68, so their edges may be other states than the real ones, or have other shapes.", "The remaining notes are on the crystal's structure and ground state.", "The magnetic order is undecided, since the lowest states are too close to rank with confidence.", "The gap depends on the order: in r²SCAN and on the same k-points, another state, with opposed spins and no net moment, has a gap that is 0.13 eV wider."]}, "run_times": {"this_property": ["r²SCAN single point with band energies, 7 runs (16 atoms, 256 k-points, spin-polarised): from 12 s (bands at 54 k-points) to 60 s (bands at 320 k-points) on 16 vCPUs, summing to 3.8 min.", "BoltzTraP2, band interpolation and Boltzmann transport (16 atoms, 9 bands, 197 irreducible k-points): 18 s on 4 vCPUs (AMD EPYC).", "Together these used 61 vCPU-minutes."]}}